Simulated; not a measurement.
{"series": "Adsorption of the compounds MCl4 on amorphous SiO₂ with 2.1 OSiMe₃ and 2.1 OH per nm², beyond DFT", "what_changes": "the central atom M", "about": "These values are gathered from the members' own records, and the series may have further members that aren't given here. A pair of members is compared in the methods that have both. The methods disagree on it if two put it in opposite orders, each by more than any stated margin, and it's otherwise too close to tell if one is within that margin. Signs are counted likewise. A percentage is null where the mean size is within the margin. Agreement between methods doesn't show that they're right.", "quantities": [{"quantity": "adsorption energy, in eV", "methods_and_checks": ["Plane-wave PAW DFT, with one adsorbate in a periodic slab's cell. A learned potential proposed the poses, r²SCAN+rVV10 relaxed the best, and the other functionals took its lowest structure, which they relaxed again on metals and left as it was elsewhere, so another form may be lower in them. Each value is for the lowest structure found in which the adsorbate stays whole, counted from the clean slab and the free adsorbate, and is negative for binding. A member that reacted in every start, or in effect in its lowest structure, is missing. Reactions weren't searched for and no barrier was calculated, so a member with no remark on a lower product may be only metastable too. Members can also differ in their cell, as each one's coverage shows, and unlike surfaces in their slab's thickness and in how fully they're ended. The methods beyond DFT are single points on r²SCAN+rVV10's structures. The RPA takes the whole slab and PBEsol's orbitals, and rSE adds renormalised single excitations. A CCSD(T)-corrected value is RPA+rSE's on the slab, or failing that r²SCAN+rVV10's, plus CCSD(T)'s difference from it on a capped cluster."], "members": [{"member": "SiCl4", "note": "0.7 per nm²; no bond to the surface, reaching below the outermost atoms; counted from another form of the clean slab, 0.08 eV below its first in r²SCAN+rVV10; in r²SCAN+rVV10 its class is unchecked against measurements; in CCSD(T) its class is unchecked against measurements", "CCSD(T)-corrected": -0.44, "RPA+rSE": -0.44, "RPA": -0.33, "r²SCAN+rVV10": -0.45, "rev-vdW-DF2": -0.38, "RPBE-D3": -0.38, "HSE06-D3": -0.56, "ωB97M-V": -0.52}, {"member": "HfCl4", "note": "0.7 per nm²; Hf bonded to the surface's O at 2.28 Å, reaching below the outermost atoms; counted from a metastable form of the clean slab; in r²SCAN+rVV10 its class is unchecked against measurements; its own record has a doubt; in CCSD(T) its class is unchecked against measurements", "CCSD(T)-corrected": -1.41, "RPA+rSE": -1.46, "RPA": -1.17, "r²SCAN+rVV10": -1.42, "rev-vdW-DF2": -1.15, "RPBE-D3": -0.97, "HSE06-D3": -1.53, "ωB97M-V": -1.58}], "agreement": {"margin": 0.05, "all methods": {"on_each_member's_sign": {"agree": 2, "disagree": 0}, "on_each_pair's_order": {"agree": 1, "disagree": 0}}, "RPA+rSE against CCSD(T)-corrected": {"on_each_member's_sign": {"agree": 2, "disagree": 0}, "on_each_pair's_order": {"agree": 1, "disagree": 0}, "mean_difference": -0.025, "mean_absolute_difference_as_percent_of_the_mean_size": 2.7, "mean_absolute_difference_in_changes_between_members_as_percent_of_their_mean_size": 5.2}, "RPA against CCSD(T)-corrected": {"on_each_member's_sign": {"agree": 2, "disagree": 0}, "on_each_pair's_order": {"agree": 1, "disagree": 0}, "mean_difference": 0.175, "mean_absolute_difference_as_percent_of_the_mean_size": 18.9, "mean_absolute_difference_in_changes_between_members_as_percent_of_their_mean_size": 13.4}, "r²SCAN+rVV10 against CCSD(T)-corrected": {"on_each_member's_sign": {"agree": 2, "disagree": 0}, "on_each_pair's_order": {"agree": 1, "disagree": 0}, "mean_difference": -0.01, "mean_absolute_difference_as_percent_of_the_mean_size": 1.1, "mean_absolute_difference_in_changes_between_members_as_percent_of_their_mean_size": 0.0}, "rev-vdW-DF2 against CCSD(T)-corrected": {"on_each_member's_sign": {"agree": 2, "disagree": 0}, "on_each_pair's_order": {"agree": 1, "disagree": 0}, "mean_difference": 0.16, "mean_absolute_difference_as_percent_of_the_mean_size": 17.3, "mean_absolute_difference_in_changes_between_members_as_percent_of_their_mean_size": 20.6}, "RPBE-D3 against CCSD(T)-corrected": {"on_each_member's_sign": {"agree": 2, "disagree": 0}, "on_each_pair's_order": {"agree": 1, "disagree": 0}, "mean_difference": 0.25, "mean_absolute_difference_as_percent_of_the_mean_size": 27.0, "mean_absolute_difference_in_changes_between_members_as_percent_of_their_mean_size": 39.2}, "HSE06-D3 against CCSD(T)-corrected": {"on_each_member's_sign": {"agree": 2, "disagree": 0}, "on_each_pair's_order": {"agree": 1, "disagree": 0}, "mean_difference": -0.12, "mean_absolute_difference_as_percent_of_the_mean_size": 13.0, "mean_absolute_difference_in_changes_between_members_as_percent_of_their_mean_size": 0.0}, "ωB97M-V against CCSD(T)-corrected": {"on_each_member's_sign": {"agree": 2, "disagree": 0}, "on_each_pair's_order": {"agree": 1, "disagree": 0}, "mean_difference": -0.125, "mean_absolute_difference_as_percent_of_the_mean_size": 13.5, "mean_absolute_difference_in_changes_between_members_as_percent_of_their_mean_size": 9.3}}}]}